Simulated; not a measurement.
{"reaction": "MoCl3F2 + HF → MoCl2F3 + HCl", "what": "Protolysis in the gas: the F of HF takes the place of Cl on Mo, and that leaves with its H.", "about": "One reaction of two uncharged molecules in the gas. The first is a precursor for atomic layer or chemical vapour deposition, a fragment of one or the product of its earlier exchanges, and the other a co-reactant, etchant, by-product or radical that it may meet. Such reactions run where doses overlap, and are only analogues of those on a surface. The reaction was listed by rule, so the same pair may react faster in another way, and its molecules may never have been made. Each is taken as a monomer, though some, such as BH3 and many of Al's, dimerise. Formulas show which atoms are joined, and no multiple bonds.", "method": {"program": "PySCF 2.15.1, in Gaussian basis sets with density fitting. Elements beyond Kr have scalar-relativistic core potentials, and lighter ones no relativity.", "search": "The learned potential OrbMol-v2 searched each molecule's shapes, conformers and spins. It sought the path from random guesses with the bonds half made, and by drawing the free molecules together, and followed each saddle down on both sides. Isomers of one complex are taken to interconvert freely.", "structures": "The lowest few forms of each molecule and the lowest path's saddles were relaxed in ωB97X-D3(BJ), in def2-TZVP with def2-SVP on C and H. So were that path's intermediates, and the reactants' complex and the deepest one where the potential binds them by over 34 kJ/mol, in one whole spin. That functional also gave the harmonic vibrations (by finite differences), the dipoles, the Mayer bond orders and the Hirshfeld charges, whose free atoms are spherical, spin-restricted Hartree–Fock ones.", "energies": "Single points on those structures in def2-TZVPD, with no counterpoise correction. ωB97M-V is the main method, and each molecule has the spin that is lowest in it. Open shells are unrestricted, and so is a singlet saddle, pair's complex or molecule with a partly filled d shell, where ωB97X-D3(BJ) finds that lower. Those states were tested for stability only in that functional, from which the others start. The d⁰ molecules of Cr, Ru and Os were tested too, unless a doubt says otherwise, but are taken as open shells only where all four functionals prefer that by 8 kJ/mol or more, since exact exchange favours it. Other singlet molecules are restricted and untested. r²SCAN has no exact exchange, and usually puts barriers too low. Spin–orbit coupling is left out, but for the levels of free O, OH and halogen atoms, which are from separate first-order PBE0 runs in our DFT code.", "CCSD(T)": "On restricted Hartree–Fock orbitals with a frozen core, in def2-TZVPP, plus MP2's change on going to def2-QZVPP. It isn't extrapolated to a complete basis. Transition metals' outer s and p shells, and the d shells of Ga to Br and In to I, are correlated in these valence bases with no counterpoise correction, which overbinds their saddles and complexes (by up to 26 kJ/mol, or 39%, in a few tests in MP2).", "thermal_terms": "Ideal gases at 1 bar, of rigid rotors with unscaled harmonic vibrations, each in one conformer. The entropy of modes under about 100 cm⁻¹ is damped by Grimme's formula. All the methods share these terms.", "rates": "Transition-state theory from the free reactants over each saddle, with Eckart's tunnelling. That is in series with their meeting, as hard spheres 5 Å across, and with the products' parting, by detailed balance with such a meeting (or for a single product, with its falling apart at kT/h). They're forward rates, in the limit of high pressure, with any complex in a steady state. An error of 10 kJ/mol changes one eightfold at 300 °C. The shared entropies' error can be tenfold too, and isn't in the spread."}, "known_errors": ["Against measurements on small molecules, ωB97M-V missed three of our five marks. Its reaction enthalpies are off by 7 kJ/mol on average (8%) in 27 cases with no transition metal, which passed, and by 20 (24%) in 14 with one, which missed. Its 16 rates of abstraction are off threefold on average, which passed. Its 12 other rates are off twentyfold, and their changes between like cases by 106%, which missed. The worst are its only two of transition metals: Ti(NMe2)4 with NH3 is ten million times too slow, for no known reason, and Fe(CO)4 with H2, which changes spin, 20,000 times too fast. Its 20 activation energies are off by 7 kJ/mol (42%), which missed. In that order CCSD(T), which lacks that Ti case, is off by 6%, 16%, elevenfold, eightfold and 21%. Four more cases have no calculated rate. Nearly all the rates are of silanes and germanes, and none is of Mo, W, Ru, Rh or Ir, nor of an exchange between centres, a silylation, an addition to an oxo or a transfer of O.", "In 47 random cases with a rate, most of them small, a separate search from other random starts gave one over ten times higher in 1 (2%), by 300,000 times, and over ten times lower in 2.", "DFT refines only the potential's lowest saddle for a stage, unless that fails. "], "molecules": {"MoCl3F2": {"spin": "doublet", "reacting_bonds": ["Mo–Cl 2.21 Å, order 1.21"], "charges_e": ["Mo +0.84"], "dipole_D": 0.21, "symmetry_number": 2}, "HF": {"spin": "singlet", "reacting_bonds": ["H–F 0.93 Å, order 0.97"], "dipole_D": 1.9, "symmetry_number": 1}, "MoCl2F3": {"spin": "doublet", "reacting_bonds": ["Mo–F 1.87 Å, order 0.88"], "charges_e": ["Mo +0.91"], "dipole_D": 0.32, "symmetry_number": 1}, "HCl": {"spin": "singlet", "reacting_bonds": ["H–Cl 1.28 Å, order 0.99"], "dipole_D": 1.26, "symmetry_number": 1}}, "reaction_enthalpy_at_298_K_kJ_mol": {"ωB97M-V": -9.1, "PW6B95-D3(BJ)": 0.4, "PBE0-D3(BJ)": 2.2, "r²SCAN-D4": -6.5, "CCSD(T)": 1.6, "range": "11.3 kJ/mol, of values near zero", "signs": "differ"}, "of_which_zero_point_kJ_mol": -4.2, "reaction_entropy_at_298_K_J_mol_K": 9.4, "ωB97M-V_reaction_free_energy_at_1_bar_kJ_mol": {"100 °C": -12.7, "200 °C": -13.8, "300 °C": -14.8, "400 °C": -15.9}, "paths": [{"whole_spin": "doublet", "tries": 216, "path": "The lowest found. A lower one may exist.", "stages": [{"saddle_between": "the reactants' complex and the products' complex, by descents in DFT", "imaginary_mode_cm-1": "618i", "enthalpy_over_the_free_reactants_at_298_K_kJ_mol": {"ωB97M-V": -11.1, "PW6B95-D3(BJ)": -3.0, "PBE0-D3(BJ)": -6.5, "r²SCAN-D4": -23.2, "CCSD(T)": -3.5, "range": "20.2 kJ/mol, 214% of their mean size", "signs": "agree"}, "of_which_zero_point_kJ_mol": -3.0, "entropy_at_298_K_J_mol_K": -147.3, "parting": ["Mo–Cl 2.57 Å, order 0.58", "H–F 1.29 Å, order 0.30"], "forming": ["Mo–F 2.05 Å, order 0.51", "H–Cl 1.46 Å, order 0.61"], "charge_on_the_first_reactants_atoms_e": 0.1, "spin_on_them": 0.97, "structure_Å": "Mo 0.00 0.00 0.00; Cl -0.61 -1.78 -1.19; Cl -0.22 -0.95 1.99; Cl 0.45 1.69 -1.89; F 1.77 -0.28 -0.21; F -1.63 0.78 -0.07; F 0.60 1.82 0.73; H 0.66 2.16 -0.51"}], "lowest_complexes_found": [{"what": "the reactants' complex", "enthalpy_over_the_free_reactants_at_298_K_kJ_mol": {"ωB97M-V": -38.7, "PW6B95-D3(BJ)": -33.4, "PBE0-D3(BJ)": -31.3, "r²SCAN-D4": -40.8, "range": "9.5 kJ/mol, 26% of their mean size", "signs": "agree"}, "entropy_at_298_K_J_mol_K": -126.4, "parting": ["Mo–Cl 2.34 Å, order 0.98", "H–F 0.95 Å, order 0.89"], "forming": ["Mo–F 2.40 Å, order 0.23", "H–Cl 2.42 Å, order 0.06"], "charge_on_the_first_reactants_atoms_e": -0.11, "spin_on_them": 0.99}]}], "rates": {"°C": [100, 200, 300, 400], "log10_rate_constant_cm3_per_molecule_and_s": {"ωB97M-V": [-12.6, -12.7, -12.8, -12.8], "PW6B95-D3(BJ)": [-13.6, -13.5, -13.4, -13.4], "PBE0-D3(BJ)": [-13.2, -13.2, -13.2, -13.1], "r²SCAN-D4": [-10.9, -11.4, -11.7, -11.8], "CCSD(T)": [-13.6, -13.5, -13.5, -13.4], "range": [2.7, 2.1, 1.8, 1.6]}, "ωB97M-V_log10_chance_per_collision": [-3.3, -3.5, -3.6, -3.6], "ωB97M-V_limited_at_300_°C_by": "a saddle", "ωB97M-V_tunnelling_factor_at_the_highest_saddle": [1.0, 1.0, 1.0, 1.0]}, "doubts": ["Some of these results are doubtful; see the notes after them."], "notes_on_the_results": {"doubts": ["Its highest saddle lies below the free reactants in electronic energy, where transition-state theory overstates the rate. No barrier was sought on the way into the complex before it."]}, "run_times": ["search over shapes, conformers and spins, with the learned potential OrbMol-v2, 4 runs (2 to 6 atoms): 10 to 26 s each on 4 vCPUs (AMD EPYC, Intel Xeon).", "ωB97X-D3(BJ) relaxations and vibrations, and single points in four functionals, in PySCF, 2 runs (6 atoms): 1,573 to 3,274 s each on 16 vCPUs (AMD EPYC).", "ωB97X-D3(BJ) relaxations and vibrations, and single points in four functionals, in PySCF, 2 runs (2 atoms): 8 to 10 s each on 4 vCPUs (AMD EPYC).", "search for a reaction's path, with the learned potential OrbMol-v2, 2 runs (8 atoms): 125 to 279 s each on 16 vCPUs (AMD EPYC).", "ωB97X-D3(BJ) saddle search and vibrations, and single points in four functionals, in PySCF (8 atoms): 3,595 s on 8 vCPUs (AMD EPYC).", "ωB97X-D3(BJ) relaxation of a complex, its vibrations, and single points in four functionals, in PySCF (8 atoms): 1,787 s on 8 vCPUs (AMD EPYC).", "CCSD(T) in a triple-zeta basis, and MP2 in that and a quadruple-zeta one, in PySCF (8 atoms): 4,003 s on 32 vCPUs (AMD EPYC).", "CCSD(T) in a triple-zeta basis, and MP2 in that and a quadruple-zeta one, in PySCF, 2 runs (6 atoms): 3,074 to 3,314 s each on 16 vCPUs (AMD EPYC, Intel Xeon).", "CCSD(T) in a triple-zeta basis, and MP2 in that and a quadruple-zeta one, in PySCF, 2 runs (2 atoms): 4 s each on 4 vCPUs (AMD EPYC)."]}